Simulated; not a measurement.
{"material": "F-43m ZnTe(110) on R-3m RbLuO₂(10-14)", "family": "junctions of semiconductors and insulators", "design": {"substrate": "RbLuO2", "film": "ZnTe", "fit": 1}, "method": "One abrupt interface between two stoichiometric slabs in vacuum, at 0 K, with the film strained to the substrate. Indices are on the axes of each space group's standard setting. Each crystal was relaxed beforehand in r²SCAN+rVV10 in VASP. The learned potential PET-MAD ranked its faces and endings, and with D3 chose the arrangement, and but for magnetic metals and some other magnets set the film's thinning and inner displacements and each slab's far face, which DFT holds as they are. r²SCAN+rVV10 in our DFT code (PAW, 480 eV, dipole correction) relaxed up to 6 Å on each side of the interface, and the same atoms of each slab alone, for up to three pairs of endings. The values are those of the pair with the highest work of separation less the cost of its two cuts, which is the potential's less what the bare slabs gain in DFT. Band edges are those of the unstrained bulk crystals in HSE06, plus any spin–orbit shift from r²SCAN in VASP, lined up by the atoms' potentials in each slab's middle, and followed to the interface along any field there.", "check_against_measurements": {"summary": "The valence offsets were compared with published measurements on 103 pairs, whatever face was measured, and the conduction offsets on 40, many of them derived from measured gaps. They were 0.91 and 0.93 eV off (root mean square). Half of the valence offsets were within 0.38 eV, but 19 missed by over 1 eV, and the worst by 3.9 eV. Sorted afterwards, those with a face that is said to be made neutral by a partly filled plane, or with a warning of a field, did no better than predicting no change, and those with a gap of over 6 eV were about 1.2 eV off. The work and the dipole are unchecked. About a fifth of the library was added after this comparison: most of its magnets, ordered alloys and semimetals, every crystal of over 24 atoms, and those with Pr, Nd or a noble gas.", "properties": {"valence offset": {"bar": "missed, with a mean error in a change of 0.92 eV, against a bar of 0.35 and 1.76 for predicting no change", "least_change_taken_as_resolved": "0.95 eV"}, "conduction offset": {"bar": "missed, with a mean error in a change of 0.70 eV, against a bar of 0.35 and 1.42 for predicting no change", "least_change_taken_as_resolved": "0.95 eV"}}}, "known_limit": "Where our DFT code holds a lanthanide's 4f shell in the core, it uses pslibrary's PAW files with an added f projector. That projector was set by agreement with VASP, so a repeat in VASP isn't wholly independent. Our DFT code often warns that a k-mesh, which is shifted off Γ, lacks the crystal's symmetry. For 107 bulk crystals with that warning, the HSE06 gaps were within 0.1 eV of VASP's. Its effect on the slabs is untested.", "warnings": ["The 4f electrons of Lu are held in the core, as for a trivalent atom, by pslibrary's PAW files with an added f projector that was set by agreement with VASP.", "Nothing tests how far the two crystals would react in time, or whether this interface could be grown. Other faces, endings or oxygen contents can give very different values."], "substrate": {"formula": "RbLuO2", "space_group": "R-3m", "lattice_lengths_A": [3.366, 3.366, 19.334], "face": "(10-14)", "cells_in_the_ending": 1, "outer_planes_before_relaxing": "RbLuO, O at 0.5 Å, RbLuO at 2.7 Å", "on_the_relaxed_bare_face": "each element's outermost atom lies at a depth of 0.0 Å for Rb, 0.3 Å for O and 0.6 Å for Lu", "hse06_gap_eV": 5.17, "r2scan_rvv10_gap_without_spin_orbit_coupling_eV": 4.17, "spin_orbit_coupling_included": true, "bare_ionisation_energy_eV": 4.59, "bare_electron_affinity_eV": -0.58}, "film": {"formula": "ZnTe", "space_group": "F-43m", "lattice_lengths_A": [6.085, 6.085, 6.085], "face": "(110)", "cells_in_the_ending": 1, "outer_planes_before_relaxing": "ZnTe, ZnTe at 2.2 Å", "on_the_relaxed_bare_face": "each element's outermost atom lies at a depth of 0.0 Å for Te and 0.8 Å for Zn", "note": "The lattice lengths are the unstrained crystal's, and the bare levels the strained film's.", "hse06_gap_eV": 2.03, "r2scan_rvv10_gap_without_spin_orbit_coupling_eV": 1.83, "spin_orbit_coupling_included": true, "bare_ionisation_energy_eV": 5.35, "bare_electron_affinity_eV": 3.32}, "fit": "3 cells of ZnTe(110) on 3 of RbLuO₂(10-14), with [1-1-2] along [20-2-1], in 76.0 Å² and 150 atoms; the film is strained by +1.0% and −4.2% in the plane and +1.2% along its normal", "values": {"valence_offset_eV": 1.1, "conduction_offset_eV": -2.04, "work_of_separation_J_per_m2": 0.46, "shortest_distance_across_A": 1.91, "interface_dipole_eV": 1.86, "alignment": "straddling (type I), with the lower conduction edge in ZnTe and the higher valence edge in ZnTe"}, "standard_errors": {}, "definitions": {"valence_offset_eV": "The film's valence edge less the substrate's.", "conduction_offset_eV": "The film's conduction edge less the substrate's.", "work_of_separation_J_per_m2": "The energy to part the interface into two relaxed slabs, with the film still strained.", "shortest_distance_across_A": "The shortest distance between an atom of the substrate and one of the film.", "interface_dipole_eV": "How far joining raises the film's levels against the substrate's, from where a common vacuum level puts them."}, "search": ["the learned potential PET-MAD, with D3's dispersion, relaxed 32 placings, and has a work of separation of 0.49 J/m² for this one", "RbLuO₂ ends, before relaxing and in one cell of its face, in RbLuO, O at 0.5 Å, RbLuO at 2.7 Å", "ZnTe ends, before relaxing and in one cell of its face, in ZnTe, ZnTe at 2.2 Å"], "other_endings": [], "bonding": "shortest distance across 1.91 Å (Zn–O, the film's atom first); contacts within 1.17 times their covalent radii and 0.7 Å of both atoms' shortest: Zn–O 1.3 per nm² at 1.91 Å, Te–Rb 5.3 per nm² at 3.45–3.76 Å, Te–Lu 2.6 per nm² at 3.47–3.79 Å, Zn–Rb 1.3 per nm² at 3.93 Å", "structure": {"cell_A": [[0.0, 7.526, 0.0], [-10.099, 0.0, 0.0], [0.0, 0.0, 51.84]], "symbols": "O Rb Lu O O Rb Lu O O Rb Lu O O Rb Lu O O Rb Lu O O Rb Lu O O Rb Lu O O Rb Lu O O Rb Lu O O Rb Lu O O Rb Lu O O Rb Lu O O Rb Lu O O Rb Lu O O Rb Lu O O Rb Lu O O Rb Lu O O Rb Lu O O Rb Lu O O Rb Lu O O Rb Lu O O Rb Lu O O Rb Lu O O Rb Lu O Zn Te Zn Te Zn Te Zn Te Zn Te Zn Te Zn Te Zn Te Zn Te Zn Te Zn Te Zn Te Zn Te Zn Te Zn Te Zn Te Zn Te Zn Te Zn Te Zn Te Zn Te Zn Te Zn Te Zn Te Zn Te Zn Te Zn Te", "substrate_atoms": 96, "positions_from_the_learned_potential_A": [[-3.37, 6.82, 6.86], [-5.04, 4.44, 6.52], [-5.05, 0.64, 7.15], [-3.37, 2.18, 7.24], [-5.05, 0.79, 9.27], [-3.36, 5.94, 9.46], [-3.37, 2.3, 9.47], [-5.05, 3.72, 9.75], [-3.37, 2.31, 11.75], [-5.05, 7.52, 12.0], [-5.05, 3.76, 12.0], [-3.37, 5.21, 12.26], [-5.05, 3.81, 14.24], [-3.37, 1.5, 14.5], [-3.37, 5.27, 14.5], [-5.05, 6.72, 14.76], [-3.37, 5.32, 16.74], [-5.05, 3.01, 17.0], [-5.05, 6.77, 17.0], [-3.37, 0.7, 17.25], [-5.05, 6.82, 19.23], [-3.37, 4.51, 19.49], [-3.37, 0.75, 19.49], [-5.05, 2.2, 19.75], [-3.37, 0.79, 21.74], [-5.06, 6.06, 22.05], [-5.05, 2.21, 22.02], [-3.37, 3.7, 22.23], [-5.02, 2.28, 24.24], [-6.67, 7.46, 25.03], [-6.67, 3.67, 24.48], [-5.09, 5.11, 24.58], [-0.0, 6.82, 6.86], [-1.68, 4.44, 6.52], [-1.68, 0.64, 7.15], [-10.1, 2.18, 7.24], [-1.68, 0.79, 9.27], [-10.1, 5.94, 9.46], [-0.0, 2.3, 9.47], [-1.68, 3.72, 9.75], [-0.0, 2.31, 11.75], [-1.68, 7.52, 12.0], [-1.68, 3.76, 12.0], [-0.0, 5.21, 12.26], [-1.68, 3.81, 14.24], [-0.0, 1.5, 14.5], [-0.0, 5.27, 14.5], [-1.68, 6.72, 14.76], [0.0, 5.32, 16.74], [-1.68, 3.01, 17.0], [-1.68, 6.77, 17.0], [-0.0, 0.7, 17.25], [-1.68, 6.82, 19.23], [0.0, 4.51, 19.49], [-0.0, 0.75, 19.49], [-1.68, 2.2, 19.75], [-0.01, 0.79, 21.72], [-1.67, 6.09, 21.99], [-1.67, 2.22, 22.01], [-10.07, 3.74, 22.27], [-1.66, 2.32, 24.24], [-3.29, 0.09, 24.7], [-3.35, 3.87, 24.37], [-1.64, 5.23, 24.46], [-6.73, 6.82, 6.86], [-8.41, 4.44, 6.52], [-8.42, 0.64, 7.15], [-6.73, 2.18, 7.24], [-8.42, 0.79, 9.27], [-6.73, 5.94, 9.46], [-6.73, 2.3, 9.47], [-8.42, 3.72, 9.75], [-6.73, 2.31, 11.75], [-8.42, 7.52, 12.0], [-8.42, 3.76, 12.0], [-6.73, 5.21, 12.26], [-8.42, 3.81, 14.24], [-6.73, 1.5, 14.5], [-6.73, 5.27, 14.5], [-8.42, 6.72, 14.76], [-6.73, 5.32, 16.74], [-8.42, 3.01, 17.0], [-8.42, 6.77, 17.0], [-6.73, 0.7, 17.25], [-8.42, 6.82, 19.23], [-6.73, 4.51, 19.49], [-6.73, 0.75, 19.49], [-8.42, 2.2, 19.75], [-6.73, 0.78, 21.74], [-8.44, 6.14, 22.27], [-8.42, 2.22, 22.04], [-6.76, 3.72, 22.32], [-8.46, 2.29, 24.2], [-0.01, 0.15, 25.45], [-0.06, 3.77, 24.42], [-8.4, 4.98, 25.34], [-8.84, 4.16, 44.56], [-7.9, 1.9, 45.32], [-8.57, 0.82, 43.03], [-7.8, 5.82, 42.9], [-5.22, 2.04, 40.73], [-7.82, 2.03, 40.78], [-8.58, 0.79, 38.59], [-7.8, 5.8, 38.59], [-8.58, 4.55, 36.41], [-7.8, 2.04, 36.41], [-8.58, 0.79, 34.24], [-7.8, 5.8, 34.24], [-8.55, 4.59, 32.0], [-7.81, 2.05, 32.05], [-8.48, 0.78, 29.86], [-7.92, 5.75, 29.65], [-8.63, 4.61, 27.23], [-7.84, 2.07, 27.62], [-2.11, 6.67, 44.56], [-1.17, 4.41, 45.32], [-1.84, 3.33, 43.03], [-1.07, 0.8, 42.9], [-8.58, 4.54, 40.73], [-1.08, 4.54, 40.78], [-1.85, 3.3, 38.59], [-1.07, 0.79, 38.59], [-1.85, 7.06, 36.41], [-1.07, 4.55, 36.41], [-1.85, 3.3, 34.24], [-1.07, 0.79, 34.24], [-1.86, 7.05, 32.11], [-1.04, 4.55, 32.08], [-1.76, 3.3, 29.9], [-1.01, 0.78, 29.94], [-2.11, 6.6, 28.39], [-1.22, 4.36, 27.58], [-5.48, 1.65, 44.56], [-4.53, 6.92, 45.32], [-5.2, 5.83, 43.03], [-4.44, 3.31, 42.9], [-1.85, 7.05, 40.73], [-4.45, 7.05, 40.78], [-5.21, 5.81, 38.59], [-4.43, 3.3, 38.59], [-5.21, 2.04, 36.41], [-4.43, 7.06, 36.41], [-5.21, 5.81, 34.24], [-4.43, 3.3, 34.24], [-5.23, 2.03, 32.13], [-4.46, 7.06, 32.07], [-5.36, 5.77, 29.99], [-4.37, 3.35, 30.03], [-5.44, 1.75, 28.4], [-4.55, 6.96, 27.8]], "relaxed_positions_A": [[-3.37, 6.82, 6.86], [-5.04, 4.44, 6.52], [-5.05, 0.64, 7.15], [-3.37, 2.18, 7.24], [-5.05, 0.79, 9.27], [-3.36, 5.94, 9.46], [-3.37, 2.3, 9.47], [-5.05, 3.72, 9.75], [-3.37, 2.31, 11.75], [-5.05, 7.52, 12.0], [-5.05, 3.76, 12.0], [-3.37, 5.21, 12.26], [-5.05, 3.81, 14.24], [-3.37, 1.5, 14.5], [-3.37, 5.27, 14.5], [-5.05, 6.72, 14.76], [-3.37, 5.32, 16.74], [-5.05, 3.01, 17.0], [-5.05, 6.77, 17.0], [-3.37, 0.7, 17.25], [-5.05, 6.82, 19.23], [-3.37, 4.51, 19.49], [-3.37, 0.75, 19.49], [-5.05, 2.2, 19.75], [-3.36, 0.81, 21.73], [-5.06, 6.06, 22.0], [-5.05, 2.21, 21.98], [-3.37, 3.69, 22.21], [-5.03, 2.3, 24.21], [-6.68, 7.5, 24.92], [-6.67, 3.68, 24.41], [-5.08, 5.12, 24.53], [-0.0, 6.82, 6.86], [-1.68, 4.44, 6.52], [-1.68, 0.64, 7.15], [-10.1, 2.18, 7.24], [-1.68, 0.79, 9.27], [-10.1, 5.94, 9.46], [-0.0, 2.3, 9.47], [-1.68, 3.72, 9.75], [0.0, 2.31, 11.75], [-1.68, 7.52, 12.0], [-1.68, 3.76, 12.0], [0.0, 5.21, 12.26], [-1.68, 3.81, 14.24], [0.0, 1.5, 14.5], [0.0, 5.27, 14.5], [-1.68, 6.72, 14.76], [0.0, 5.32, 16.74], [-1.68, 3.01, 17.0], [-1.68, 6.77, 17.0], [0.0, 0.7, 17.25], [-1.68, 6.82, 19.23], [0.0, 4.51, 19.49], [0.0, 0.75, 19.49], [-1.68, 2.2, 19.75], [-0.0, 0.8, 21.71], [-1.67, 6.08, 21.96], [-1.68, 2.22, 21.97], [-10.08, 3.72, 22.24], [-1.67, 2.34, 24.2], [-3.31, 0.09, 24.62], [-3.35, 3.86, 24.32], [-1.64, 5.2, 24.45], [-6.73, 6.82, 6.86], [-8.41, 4.44, 6.52], [-8.42, 0.64, 7.15], [-6.73, 2.18, 7.24], [-8.42, 0.79, 9.27], [-6.73, 5.94, 9.46], [-6.73, 2.3, 9.47], [-8.42, 3.72, 9.75], [-6.73, 2.31, 11.75], [-8.42, 7.52, 12.0], [-8.42, 3.76, 12.0], [-6.73, 5.21, 12.26], [-8.42, 3.81, 14.24], [-6.73, 1.5, 14.5], [-6.73, 5.27, 14.5], [-8.42, 6.72, 14.76], [-6.73, 5.32, 16.74], [-8.42, 3.01, 17.0], [-8.42, 6.77, 17.0], [-6.73, 0.7, 17.25], [-8.42, 6.82, 19.23], [-6.73, 4.51, 19.49], [-6.73, 0.75, 19.49], [-8.42, 2.2, 19.75], [-6.73, 0.8, 21.73], [-8.43, 6.14, 22.17], [-8.42, 2.21, 22.0], [-6.75, 3.71, 22.29], [-8.44, 2.31, 24.16], [-0.01, 0.14, 25.24], [-0.06, 3.75, 24.35], [-8.4, 4.96, 25.31], [-8.86, 4.15, 44.57], [-7.92, 1.89, 45.32], [-8.59, 0.81, 43.03], [-7.82, 5.81, 42.91], [-5.24, 2.03, 40.74], [-7.83, 2.02, 40.79], [-8.6, 0.78, 38.6], [-7.82, 5.79, 38.6], [-8.6, 4.54, 36.42], [-7.82, 2.03, 36.42], [-8.6, 0.78, 34.25], [-7.82, 5.79, 34.25], [-8.56, 4.59, 31.98], [-7.83, 2.04, 32.06], [-8.49, 0.78, 29.84], [-7.94, 5.74, 29.65], [-8.67, 4.58, 27.16], [-7.87, 2.03, 27.6], [-2.13, 6.66, 44.57], [-1.19, 4.4, 45.32], [-1.86, 3.32, 43.03], [-1.09, 0.79, 42.91], [-8.6, 4.53, 40.74], [-1.1, 4.53, 40.79], [-1.86, 3.29, 38.6], [-1.09, 0.78, 38.6], [-1.86, 7.05, 36.42], [-1.09, 4.54, 36.42], [-1.86, 3.29, 34.25], [-1.09, 0.78, 34.25], [-1.87, 7.03, 32.1], [-1.06, 4.54, 32.09], [-1.76, 3.31, 29.87], [-1.02, 0.78, 29.95], [-2.11, 6.6, 28.39], [-1.24, 4.35, 27.56], [-5.5, 1.64, 44.57], [-4.55, 6.91, 45.32], [-5.22, 5.82, 43.03], [-4.46, 3.3, 42.91], [-1.87, 7.04, 40.74], [-4.47, 7.04, 40.79], [-5.23, 5.8, 38.6], [-4.45, 3.29, 38.6], [-5.23, 2.03, 36.42], [-4.45, 7.05, 36.42], [-5.23, 5.8, 34.25], [-4.45, 3.29, 34.25], [-5.24, 2.02, 32.12], [-4.48, 7.04, 32.08], [-5.38, 5.79, 29.96], [-4.39, 3.35, 30.02], [-5.46, 1.74, 28.38], [-4.56, 6.96, 27.77]], "largest_force_eV_per_A": 0.041}, "run_times": ["structure search with the learned potential PET-MAD and D3 (150 atoms): 189 s on 16 vCPUs (AMD EPYC).", "r²SCAN+rVV10 potentials and edges of a bulk crystal in our DFT code (4 atoms): 2 s on 16 vCPUs (AMD EPYC).", "HSE06 band edges of a bulk crystal in our DFT code (4 atoms): 14 s on 16 vCPUs (AMD EPYC).", "r²SCAN+rVV10 potentials and edges of a bulk crystal in our DFT code (2 atoms): 4 s on 16 vCPUs (AMD EPYC).", "HSE06 band edges of a bulk crystal in our DFT code (2 atoms): 26 s on 16 vCPUs (Intel Xeon).", "r²SCAN+rVV10 relaxation of a slab in our DFT code, 3 runs (96 to 150 atoms): 286 to 4,933 s each on 16 vCPUs (Intel Xeon).", "r²SCAN+rVV10 single point of a slab in our DFT code, 2 runs (96 to 150 atoms): 207 to 2,311 s each on 16 vCPUs (Intel Xeon).", "r²SCAN+rVV10 relaxation of a slab in our DFT code (54 atoms): 47 s on 16 vCPUs (AMD EPYC).", "r²SCAN+rVV10 single point of a slab in our DFT code (54 atoms): 29 s on 16 vCPUs (AMD EPYC)."]}